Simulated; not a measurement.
{"formula": "YTaO2(TeO3)2", "space_group": "Cmce", "property": "elastic stiffness", "method": {"name": "r²SCAN, from the stresses under strains of about 1% with the atoms relaxed, at 0 K", "program": "dft", "known_error": "In our tests of r²SCAN on semiconductors and insulators without moments, the bulk modulus was typically 6% from the measured one (167 crystals), and the shear modulus 4%, mostly too high (57)."}, "notes": ["The constants are the independent ones, in Voigt's notation, with x along a and y in the plane of a and b.", "The first three moduli are a polycrystal's, as Hill's means of Reuss's and Voigt's bounds, and they give the sound speeds and the Debye temperature. The hydrostatic bulk modulus is a single crystal's, in the limit of zero pressure. The minimum conductivity is Cahill's estimate of what vibrations alone would carry in the same solid fully disordered, at high temperature, and isn't the crystal's.", "An elastically stable crystal can still have unstable vibrations.", "The values leave out spin–orbit coupling.", "The remaining notes are on the crystal's structure and ground state.", "In a wide-gap oxide of Ti, V, Nb, Ta, Mo or W, the gap in r²SCAN is typically 0 to 15% below the measured edge of absorption, by our tests."], "structure": {"cell": {"a": 7.633, "b": 7.928, "c": 21.982}, "sites": [["Y", "8d", 0.2474, 0, 0], ["Ta", "8e", 0.25, 0.0085, 0.25], ["Te", "8f", 0, 0.1781, 0.131], ["Te", "8f", 0, 0.1912, 0.3935], ["O", "8e", 0.25, 0.275, 0.25], ["O", "8f", 0, 0.0185, 0.5645], ["O", "8f", 0, 0.0245, 0.2708], ["O", "8f", 0, 0.0706, 0.0558], ["O", "16g", 0.1852, 0.0375, 0.1607], ["O", "16g", 0.1898, 0.2433, 0.9431]], "relaxed_in": "r²SCAN", "starting_structure": "a guess, made by putting other elements into another crystal's structure, and relaxing or resizing it with learned potentials"}, "values": {"bulk_modulus_GPa": 80.5, "shear_modulus_GPa": 48.5, "young_modulus_GPa": 121, "poisson_ratio": 0.25, "elastically_stable": true, "elastic_constants_GPa": {"C11": 238, "C12": 56.2, "C13": 33.6, "C22": 174, "C23": 37.3, "C33": 105, "C44": 50.5, "C55": 44.1, "C66": 31.1}, "density_g_per_cm3": 6.52, "hydrostatic_bulk_modulus_GPa": 75.3, "bulk_modulus_bounds_GPa": [75.3, 85.7], "shear_modulus_bounds_GPa": [45.7, 51.2], "universal_anisotropy_index": 0.73, "bulk_over_shear_modulus": 1.66, "young_moduli_along_x_y_z_GPa": [215, 152, 94.7], "linear_compressibilities_along_x_y_z_per_TPa": [2.33, 3.36, 7.6], "longitudinal_sound_speed_km_per_s": 4.72, "transverse_sound_speed_km_per_s": 2.73, "mean_sound_speed_km_per_s": 3.03, "debye_temperature_K": 375, "minimum_lattice_thermal_conductivity_W_per_m_K": 0.98}, "ground_state": {"method": "r²SCAN", "program": "dft", "energy_above_hull_meV_per_atom": 0, "magnetic_order": "none"}, "run_times": {"this_property": ["r²SCAN relaxation in a fixed cell for the elastic constants, 7 runs (48 atoms, 32 k-points): from 31 s (6 steps) to 1.7 min (7 steps) on 16 vCPUs, summing to 6.8 min."]}}